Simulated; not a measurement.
{"series": "Diffusion of the Si vacancy along grain boundaries of CoSi (B20)", "what_changes": "the boundary", "about": "These values are gathered from the members' own records, and the series may have further members that aren't given here. A pair of members is compared in the methods that have both. The methods disagree on it if two put it in opposite orders, each by more than any stated margin, and it's otherwise too close to tell if one is within that margin. Signs are counted likewise. A percentage is null where the mean size is within the margin. Agreement between methods doesn't show that they're right.", "quantities": [{"quantity": "migration barrier in the easiest direction, in eV", "methods_and_checks": ["Each migration barrier counts from the lowest state in its own cell, so a boundary that binds the mover can have a higher one than the crystal and still carry more. A migration barrier leaves out the cost of forming the defect. Antisites weren't sought beside a guest, while one of the host's own defects stands for any small group that was found with that atom less or more. Too few measurements could be compared to pass or fail our migration barriers in conducting compounds. The mean error of r²SCAN was 1.56 eV for 3 loosely measured activation energies of guests in films of TiN (205% of their size, with all of ours too high). Such measurements disagree widely, and a film may have open gaps between its grains."], "members": [{"member": "(110) twin boundary"}, {"member": "Σ5 (210) twin boundary"}, {"member": "Σ3 (112) twin boundary"}, {"member": "Σ3 (111) twin boundary"}]}, {"quantity": "segregation energy of the lowest state, in eV (negative where it's bound)", "methods_and_checks": ["Each migration barrier counts from the lowest state in its own cell, so a boundary that binds the mover can have a higher one than the crystal and still carry more. A migration barrier leaves out the cost of forming the defect. Antisites weren't sought beside a guest, while one of the host's own defects stands for any small group that was found with that atom less or more. Too few measurements could be compared to pass or fail our migration barriers in conducting compounds. The mean error of r²SCAN was 1.56 eV for 3 loosely measured activation energies of guests in films of TiN (205% of their size, with all of ours too high). Such measurements disagree widely, and a film may have open gaps between its grains. "], "members": [{"member": "(110) twin boundary"}, {"member": "Σ5 (210) twin boundary"}, {"member": "Σ3 (112) twin boundary"}, {"member": "Σ3 (111) twin boundary"}]}, {"quantity": "migration barrier in the easiest direction less the perfect crystal's, in eV", "methods_and_checks": ["Each migration barrier counts from the lowest state in its own cell, so a boundary that binds the mover can have a higher one than the crystal and still carry more. A migration barrier leaves out the cost of forming the defect. Antisites weren't sought beside a guest, while one of the host's own defects stands for any small group that was found with that atom less or more. Too few measurements could be compared to pass or fail our migration barriers in conducting compounds. The mean error of r²SCAN was 1.56 eV for 3 loosely measured activation energies of guests in films of TiN (205% of their size, with all of ours too high). Such measurements disagree widely, and a film may have open gaps between its grains."], "members": [{"member": "(110) twin boundary"}, {"member": "Σ5 (210) twin boundary"}, {"member": "Σ3 (112) twin boundary"}, {"member": "Σ3 (111) twin boundary"}]}, {"quantity": "activation energy of that mover's dilute flux in the easiest direction less the perfect crystal's, in eV (with the segregation energy counted)", "methods_and_checks": ["Each migration barrier counts from the lowest state in its own cell, so a boundary that binds the mover can have a higher one than the crystal and still carry more. A migration barrier leaves out the cost of forming the defect. Antisites weren't sought beside a guest, while one of the host's own defects stands for any small group that was found with that atom less or more. Too few measurements could be compared to pass or fail our migration barriers in conducting compounds. The mean error of r²SCAN was 1.56 eV for 3 loosely measured activation energies of guests in films of TiN (205% of their size, with all of ours too high). Such measurements disagree widely, and a film may have open gaps between its grains. "], "members": [{"member": "(110) twin boundary"}, {"member": "Σ5 (210) twin boundary"}, {"member": "Σ3 (112) twin boundary"}, {"member": "Σ3 (111) twin boundary"}]}]}